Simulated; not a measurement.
{"series": "Adsorption of CHF3 on α-Al₂O₃(0001)", "what_changes": "how the surface is ended", "about": "These values are gathered from the members' own records, and the series may have further members that aren't given here. A pair of members is compared in the methods that have both. The methods disagree on it if two put it in opposite orders, each by more than any stated margin, and it's otherwise too close to tell if one is within that margin. Signs are counted likewise. A percentage is null where the mean size is within the margin. Agreement between methods doesn't show that they're right.", "quantities": [{"quantity": "adsorption energy, in eV", "methods_and_checks": ["Plane-wave PAW DFT, with one adsorbate in a periodic slab's cell. A learned potential proposed the poses, r²SCAN+rVV10 relaxed the best, and the other functionals took its lowest structure, which they relaxed again on metals and left as it was elsewhere, so another form may be lower in them. Each value is for the lowest structure found in which the adsorbate stays whole, counted from the clean slab and the free adsorbate, and is negative for binding. A member that reacted in every start, or in effect in its lowest structure, is missing. Reactions weren't searched for and no barrier was calculated, so a member with no remark on a lower product may be only metastable too. Members can also differ in their cell, as each one's coverage shows, and unlike surfaces in their slab's thickness and in how fully they're ended."], "members": [{"member": "bare α-Al₂O₃(0001)", "note": "0.7 per nm²; F bonded to the surface's Al at 1.94 Å; its class is unchecked against measurements", "r²SCAN+rVV10": -0.84, "rev-vdW-DF2": -0.69, "RPBE-D3": -0.61, "HSE06-D3": -0.73, "ωB97M-V": -0.81}, {"member": "fluorinated α-Al₂O₃(0001), with 15.3 bridging F per nm²", "note": "0.7 per nm²; no bond to the surface; its class is unchecked against measurements", "r²SCAN+rVV10": -0.21, "rev-vdW-DF2": -0.16, "RPBE-D3": -0.16, "HSE06-D3": -0.19, "ωB97M-V": -0.21}, {"member": "hydroxylated α-Al₂O₃(0001), with 15.3 bridging OH per nm²", "note": "0.7 per nm²; no bond to the surface; its class is unchecked against measurements", "r²SCAN+rVV10": -0.41, "rev-vdW-DF2": -0.34, "RPBE-D3": -0.38, "HSE06-D3": -0.37, "ωB97M-V": -0.42}], "agreement": {"margin": 0.05, "all methods": {"on_each_member's_sign": {"agree": 3, "disagree": 0}, "on_each_pair's_order": {"agree": 3, "disagree": 0}}, "rev-vdW-DF2 against r²SCAN+rVV10": {"on_each_member's_sign": {"agree": 3, "disagree": 0}, "on_each_pair's_order": {"agree": 3, "disagree": 0}, "mean_difference": 0.09, "mean_absolute_difference_as_percent_of_the_mean_size": 18.5, "mean_absolute_difference_in_changes_between_members_as_percent_of_their_mean_size": 15.9}, "RPBE-D3 against r²SCAN+rVV10": {"on_each_member's_sign": {"agree": 3, "disagree": 0}, "on_each_pair's_order": {"agree": 3, "disagree": 0}, "mean_difference": 0.103, "mean_absolute_difference_as_percent_of_the_mean_size": 21.2, "mean_absolute_difference_in_changes_between_members_as_percent_of_their_mean_size": 31.7}, "HSE06-D3 against r²SCAN+rVV10": {"on_each_member's_sign": {"agree": 3, "disagree": 0}, "on_each_pair's_order": {"agree": 3, "disagree": 0}, "mean_difference": 0.0567, "mean_absolute_difference_as_percent_of_the_mean_size": 11.6, "mean_absolute_difference_in_changes_between_members_as_percent_of_their_mean_size": 14.3}, "ωB97M-V against r²SCAN+rVV10": {"on_each_member's_sign": {"agree": 3, "disagree": 0}, "on_each_pair's_order": {"agree": 3, "disagree": 0}, "mean_difference": 0.00667, "mean_absolute_difference_as_percent_of_the_mean_size": 2.7, "mean_absolute_difference_in_changes_between_members_as_percent_of_their_mean_size": 6.3}}}]}